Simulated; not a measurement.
{"formula": "MgAl4O7", "space_group": "C2/c", "property": "Bader charges", "method": {"name": "r²SCAN, with Bader's analysis of the density", "program": "our DFT code", "known_error": "In our tests on over 100 crystals, our DFT code's and VASP's mean charges of an element differed by 0.01 e in the median, and by about 0.3 e at most, in perchlorates, where our DFT code's match a calculation with all the electrons."}, "notes": ["A Bader charge is not an oxidation state: in a salt it's usually smaller, and in an alloy it also counts how the atoms share the space.", "Our own script averages the atoms' charges, and gives any maximum of the density on a bond between two like atoms of a non-metal or metalloid to those atoms.", "The remaining notes are on the crystal's structure and ground state.", "The gap in r²SCAN is typically 20 to 30% too narrow, by our tests."], "values": {"mean_charges_e": {"Mg": 1.77, "Al": 2.57, "O": -1.72}, "mean_basin_volumes_Å3": {"Mg": 5.0, "Al": 3.5, "O": 16.6}}, "structure": {"cell": {"a": 12.331, "b": 8.648, "c": 5.273, "beta": 105.94}, "sites": [["Mg", "4e", 0, 0.2132, 0.25], ["Al", "8f", 0.1203, 0.4377, 0.7106], ["Al", "8f", 0.1509, 0.0832, 0.8284], ["O", "4e", 0, 0.4599, 0.25], ["O", "8f", 0.1067, 0.2442, 0.6259], ["O", "8f", 0.1078, 0.0786, 0.12], ["O", "8f", 0.1988, 0.4428, 0.0522]], "relaxed_in": "r²SCAN", "starting_structure": "a guess, made by putting other elements into another crystal's structure, and relaxing or resizing it with learned potentials"}, "ground_state": {"method": "r²SCAN", "program": "our DFT code", "energy_above_hull_meV_per_atom": 54, "magnetic_order": "none"}, "run_times": {"this_property": ["Our DFT code, r²SCAN single point with Bader charges (24 atoms, 147 k-points): 11 s on 16 vCPUs (AMD EPYC)."]}}